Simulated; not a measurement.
{"series": "Single impacts of Ar at 15 eV on bare amorphous Al₂O₃, along the normal", "what_changes": "the aim", "about": "These values are gathered from the members' own records, and the series may have further members that aren't given here. A pair of members is compared in the methods that have both. The methods disagree on it if two put it in opposite orders, each by more than any stated margin, and it's otherwise too close to tell if one is within that margin. Signs are counted likewise. A percentage is null where the mean size is within the margin. Agreement between methods doesn't show that they're right.", "quantities": [{"quantity": "the share of its energy that the projectile takes away, in %", "methods_and_checks": ["Each value is from one trajectory of a neutral atom into a slab at rest, by Born–Oppenheimer dynamics in VASP in the functional that is named. It hasn't been checked against measurements. The periodic cells are small, which can change what leaves and the damage. Such cells were tested against much larger ones with Ar, on a learned potential. Where either cell lost an atom off its top, both lost as many in about 70%. The counts of broken bonds differed by 28% of their mean. Bonds are judged by distance."], "members": [{"member": "a point 0.1 Å from the highest Al atom", "note": "In r²SCAN: The Ar is reflected, and keeps 1.21 eV (8.1% of its energy). Nothing else leaves within 192 fs. Once relaxed, atoms of the slab that have moved by over 1 Å: none. The furthest move is 0.92 Å. Bonds between its remaining atoms that are broken: 1 Al–O. New ones: 3 Al–O (1.84 to 1.96 Å). Its own record lists a doubt.", "r²SCAN": 8.1}, {"member": "a point 0.1 Å from the highest atom, which is O", "note": "In r²SCAN: The Ar is reflected, and keeps 0.15 eV (1.0% of its energy). Nothing else leaves within 376 fs. Once relaxed, atoms of the slab that have moved by over 1 Å: 1 Al and 3 O (the deepest began 2.6 Å beneath the host's top). The furthest move is 2.74 Å. Bonds between its remaining atoms that are broken: 3 Al–O. New ones: 6 Al–O (1.79 to 2.06 Å). Its own record lists a doubt.", "r²SCAN": 1.0}, {"member": "a point 0.1 Å from the middle of the widest gap between the top atoms", "note": "In r²SCAN: The Ar is reflected, and keeps 2.54 eV (17.0% of its energy). Nothing else leaves within 252 fs. Once relaxed, atoms of the slab that have moved by over 1 Å: none. The furthest move is 0.56 Å. Bonds between its remaining atoms that are broken: none. New ones: 1 Al–O (2.17 Å). That is only a rearrangement, within 0.2 eV of the untouched slab's energy.", "r²SCAN": 17.0}, {"member": "point 1 of an evenly scattered sequence", "note": "In r²SCAN: The Ar is reflected, and keeps 1.53 eV (10.2% of its energy). Nothing else leaves within 546 fs. Once relaxed, atoms of the slab that have moved by over 1 Å: 2 Al and 3 O (the deepest began 4.1 Å beneath the host's top). The furthest move is 1.41 Å. Bonds between its remaining atoms that are broken: 5 Al–O. New ones: 7 Al–O (1.80 to 2.17 Å). Its own record lists a doubt.", "r²SCAN": 10.2}]}, {"quantity": "the projectile's greatest depth beneath the host's highest atom, in Å", "methods_and_checks": ["Each value is from one trajectory of a neutral atom into a slab at rest, by Born–Oppenheimer dynamics in VASP in the functional that is named. It hasn't been checked against measurements."], "members": [{"member": "a point 0.1 Å from the highest Al atom", "note": "Its own record lists a doubt.", "r²SCAN": -0.83}, {"member": "a point 0.1 Å from the highest atom, which is O", "note": "Its own record lists a doubt.", "r²SCAN": -0.46}, {"member": "a point 0.1 Å from the middle of the widest gap between the top atoms", "r²SCAN": 1.04}, {"member": "point 1 of an evenly scattered sequence", "note": "Its own record lists a doubt.", "r²SCAN": -0.2}]}, {"quantity": "the greatest kinetic energy of any of the slab's atoms, in eV", "methods_and_checks": ["Each value is from one trajectory of a neutral atom into a slab at rest, by Born–Oppenheimer dynamics in VASP in the functional that is named. It hasn't been checked against measurements."], "members": [{"member": "a point 0.1 Å from the highest Al atom", "note": "Its own record lists a doubt.", "r²SCAN": 8.23}, {"member": "a point 0.1 Å from the highest atom, which is O", "note": "Its own record lists a doubt.", "r²SCAN": 7.44}, {"member": "a point 0.1 Å from the middle of the widest gap between the top atoms", "r²SCAN": 4.66}, {"member": "point 1 of an evenly scattered sequence", "note": "Its own record lists a doubt.", "r²SCAN": 3.01}]}, {"quantity": "the potential energy at the step with the greatest force on the projectile, in eV", "methods_and_checks": ["Single points in VASP on structures from one r²SCAN trajectory for each member, counted from the slab at rest and the projectile far away. All the methods share those structures, and what an impact leaves is partly chance, so their agreement doesn't make a jump between members a trend. No such energy has been checked against a measurement."], "members": [{"member": "a point 0.1 Å from the highest Al atom", "note": "Its own record lists a doubt.", "r²SCAN": 8.42, "r²SCAN+rVV10": 8.3, "PBEsol": 8.12, "RPBE": 9.1}, {"member": "a point 0.1 Å from the highest atom, which is O", "note": "Its own record lists a doubt.", "r²SCAN": 5.46, "r²SCAN+rVV10": 5.37, "PBEsol": 5.13, "RPBE": 5.79, "HSE06": 5.45}, {"member": "a point 0.1 Å from the middle of the widest gap between the top atoms", "r²SCAN": 5.6, "r²SCAN+rVV10": 5.44, "PBEsol": 5.28, "RPBE": 6.16}, {"member": "point 1 of an evenly scattered sequence", "note": "Its own record lists a doubt.", "r²SCAN": 8.93, "r²SCAN+rVV10": 8.78, "PBEsol": 8.68, "RPBE": 9.81}], "agreement": {"margin": 0.2, "all methods": {"on_each_member's_sign": {"agree": 4, "disagree": 0}, "on_each_pair's_order": {"agree": 5, "disagree": 0, "too_close_to_tell": 1}}, "r²SCAN+rVV10 against r²SCAN": {"on_each_member's_sign": {"agree": 4, "disagree": 0}, "on_each_pair's_order": {"agree": 5, "disagree": 0, "too_close_to_tell": 1}, "mean_difference": -0.13, "mean_absolute_difference_as_percent_of_the_mean_size": 1.8, "mean_absolute_difference_in_changes_between_members_as_percent_of_their_mean_size": 1.8}, "PBEsol against r²SCAN": {"on_each_member's_sign": {"agree": 4, "disagree": 0}, "on_each_pair's_order": {"agree": 5, "disagree": 0, "too_close_to_tell": 1}, "mean_difference": -0.3, "mean_absolute_difference_as_percent_of_the_mean_size": 4.2, "mean_absolute_difference_in_changes_between_members_as_percent_of_their_mean_size": 2.0}, "RPBE against r²SCAN": {"on_each_member's_sign": {"agree": 4, "disagree": 0}, "on_each_pair's_order": {"agree": 5, "disagree": 0, "too_close_to_tell": 1}, "mean_difference": 0.613, "mean_absolute_difference_as_percent_of_the_mean_size": 8.6, "mean_absolute_difference_in_changes_between_members_as_percent_of_their_mean_size": 13.4}}}, {"quantity": "the lasting energy of the relaxed slab and of all that left it, in eV", "methods_and_checks": ["Single points in VASP on structures from one r²SCAN trajectory for each member, counted from the slab at rest and the projectile far away. All the methods share those structures, and what an impact leaves is partly chance, so their agreement doesn't make a jump between members a trend. No such energy has been checked against a measurement. The periodic cells are small, which can change what leaves and the damage. Such cells were tested against much larger ones with Ar, on a learned potential. Where either cell lost an atom off its top, both lost as many in about 70%. The counts of broken bonds differed by 28% of their mean. Bonds are judged by distance."], "members": [{"member": "a point 0.1 Å from the highest Al atom", "note": "Its own record lists a doubt.", "r²SCAN": 0.46, "r²SCAN+rVV10": 0.43, "PBEsol": 0.36, "RPBE": 0.55}, {"member": "a point 0.1 Å from the highest atom, which is O", "note": "Its own record lists a doubt.", "r²SCAN": 1.88, "r²SCAN+rVV10": 1.82, "PBEsol": 1.65, "RPBE": 1.95}, {"member": "a point 0.1 Å from the middle of the widest gap between the top atoms", "r²SCAN": 0.01, "r²SCAN+rVV10": 0.02, "PBEsol": -0.02, "RPBE": -0.04}, {"member": "point 1 of an evenly scattered sequence", "note": "Its own record lists a doubt.", "r²SCAN": 1.44, "r²SCAN+rVV10": 1.37, "PBEsol": 1.32, "RPBE": 1.87}], "agreement": {"margin": 0.3, "all methods": {"on_each_member's_sign": {"agree": 3, "disagree": 0, "too_close_to_tell": 1}, "on_each_pair's_order": {"agree": 5, "disagree": 0, "too_close_to_tell": 1}}, "r²SCAN+rVV10 against r²SCAN": {"on_each_member's_sign": {"agree": 3, "disagree": 0, "too_close_to_tell": 1}, "on_each_pair's_order": {"agree": 6, "disagree": 0}, "mean_difference": -0.0375, "mean_absolute_difference_as_percent_of_the_mean_size": 4.5, "mean_absolute_difference_in_changes_between_members_as_percent_of_their_mean_size": 4.1}, "PBEsol against r²SCAN": {"on_each_member's_sign": {"agree": 3, "disagree": 0, "too_close_to_tell": 1}, "on_each_pair's_order": {"agree": 6, "disagree": 0}, "mean_difference": -0.12, "mean_absolute_difference_as_percent_of_the_mean_size": 12.7, "mean_absolute_difference_in_changes_between_members_as_percent_of_their_mean_size": 9.4}, "RPBE against r²SCAN": {"on_each_member's_sign": {"agree": 3, "disagree": 0, "too_close_to_tell": 1}, "on_each_pair's_order": {"agree": 5, "disagree": 0, "too_close_to_tell": 1}, "mean_difference": 0.135, "mean_absolute_difference_as_percent_of_the_mean_size": 16.9, "mean_absolute_difference_in_changes_between_members_as_percent_of_their_mean_size": 22.2}}}]}